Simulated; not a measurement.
{"film": "amorphous In–Mg–Zn oxide (In:Mg:Zn = 3:1:2)", "defect": "an oxygen vacancy", "series": "Oxygen vacancies in amorphous In–Mg–Zn oxide (In:Mg:Zn = 3:1:2), from site to site", "method": "Plane-wave PAW DFT in our DFT code, at the one k-point (¼, ¼, ¼) and at the film's own fixed lattice. r²SCAN found the structures, with the middle of a smooth cutoff at 330 eV in the searches and then at 540 eV. HSE06, DD-PBE0 and HISS are single points at those structures, at 510 eV. DD-PBE0 has 1/ε∞ = 0.265 of exact exchange, by the film's calculated ε∞, and HISS is a double range-separated hybrid. An even number of electrons was relaxed without spin, and then tested for a lower magnetic state in r²SCAN, but in the hybrids only at saddles with a narrow gap. \"HSE06, relaxed\" is no single point, but has each structure converged again in HSE06. At each charge DFT relaxed starting structures about the site, and for a full shell that stayed there a learned potential proposed more. The lowest form at the site was taken, which needn't be the lowest in the cell. Where hops were searched, it then settled, step by step, into any lower minimum that it reaches with its electrons kept, either over less than 0.2 eV or, if that minimum is no hop away, by a way no higher than its lowest hop. Values are for the settled form unless they say otherwise. A vacancy lies at that O site of the perfect film which is left over when all O are matched to those by the least movement, so it can move while trapped electrons stay on some of the same metals. An ionised one often settles at another site, and its main level then includes that move. Annealing, which wasn't done, would let an ionised one find lower sites and the glass close up further about it, and so raise its levels. Where no other start held two electrons, some moved metals or an O by 1 to 3 Å to make room for them, and how fast such a form arises is unknown. A hop moves an O or H by over 1.5 Å to another site, or changes what an H is bonded to. It keeps any trapped electrons at every minimum and saddle on its way, and in r²SCAN has a barrier back of at least 0.15 eV. Its barrier is r²SCAN's highest saddle over the start, with no zero-point energy or correction for images. Where it has several, those within 0.1 eV of that one were tested too, and some lower ones, as where its prefactor is large. Its rate adds the waiting time over any of them that lengthens the wait by a quarter or more in some method. An untested one may still be the slowest. A rate is along that one way, and counts no time in any minimum but the start. A hop's end may fall further. A single hop may be undone, so these aren't the activation energies of diffusion. Climbing-image nudged elastic bands (NEBs) ran towards the likeliest neighbouring minima. A saddle was sought at each hump, and any that converged was relaxed down both sides, until saddles, or NEBs with no hump, joined the two ends, or a few rounds had run. The lowest hops found are given, with each sort of end in turn. Rates are from harmonic transition-state theory with quantum modes and no thermal expansion, times Skodje and Truhlar's tunnelling factor for a parabolic barrier. A prefactor is one saddle's rate divided by exp(−barrier/kT), so it includes the zero-point energy, which the barrier leaves out. Every method's rate has r²SCAN's prefactor, in which any other mode within 15 cm⁻¹ of zero counts as 15. The modes are the whole cell's, at the lower cutoff. Structures and charges are r²SCAN's. A metal counts as bonded to O and to H within 2.65 and 2.45 Å for In, 2.65 and 2.45 Å for Mg and 2.5 and 2.25 Å for Zn. A bond to O is broken or made if it passes that by 0.15 Å on both sides. Coordinates are in Å from the O, the vacant site, the H or the middle of two H.", "film's_making": "The film is modelled by 6 cubic and periodic cells of 162 atoms, with no surface and no hydrogen of their own. They're fully oxidised (In at +3, Mg at +2, Zn at +2), so no cation dopes them, and they have no carriers. A learned potential cooled each from a melt, at 30 K/ps from 1,900 to 700 K, at no pressure. Its cations began mixed at random, and cells so small can't show whether they would separate. 1 more of this film's cells was dropped for beginning to crystallise. r²SCAN relaxed the cells to zero pressure, though a cube keeps a shear stress, mostly of 1 to 2 GPa, and aged them: it put a vacancy (neutral, and +2) or a proton at each O, or a hydride beside each metal atom, relaxed, undid that and relaxed again, and kept forms that were over 0.04 eV lower with no O–O or metal–metal bond. A wider search can still find lower ones. A sputtered or ALD film isn't made so, and its structure may differ.", "known_errors": "A random sample of defects was repeated, across some tens of amorphous oxides of In or Sn with various other cations. At the same structures, 55 r²SCAN barriers differed in VASP by 0.04 eV (root mean square; 5% of their mean). Against the RPA at the same structures, 227 barriers differed by 14% of their mean in r²SCAN, 8% in HSE06, 7% in DD-PBE0 and 18% in HISS (root mean squares). On average r²SCAN's were 7% lower, and HISS's 7% higher. The following tests are of the same methods in amorphous In–Ga–Zn oxides, and not in this film. At 34 sites r²SCAN's search was repeated with twice the effort and another seed. Of their 50 lowest barriers, 37 stayed within 0.05 eV. The rest moved by a median of 24%, and three several-fold, mostly as the defect began in another form. At the full cutoff and with opposite finite differences, 12 hops' r²SCAN prefactors moved by 0.08 of a decade (root mean square; 20%), but the harmonic approximation itself wasn't tested. Converged again in cells eight times as large, in r²SCAN at the lower cutoff, 61 barriers moved by 0.10 eV (root mean square; 12% of their mean), and most where the defect rearranges the film widely. Nine more had saddles whose filled level lay over r²SCAN's conduction edge or within 0.3 eV of it, and at least four of those ionised. Even with their electrons kept at the defect, the nine fell by 25% on average (17% in HSE06 at those structures), and two by over 75%. ", "lab_check": "Nothing that this method gives for defects in this film has been checked against measurements. Against six measured amorphous oxides with Sn or Mg, HSE06's gaps were on average 31% too narrow, and HISS's and DD-PBE0's 12 and 15% off (root mean squares). What follows is of the same method in oxides of In, Ga and Zn alone. We found no measured barrier or rate that is known to be this defect's, so these values are unchecked. Models of films' anneals and transistors' drift that were built on like calculations have missed their tests against measurements.", "cell": {"atoms": "In36 Mg12 Zn24 O90", "side_Å": 12.73, "film's_density_g/cm³": 5.93}, "site": "cell 3, site 80 (In3Zn), an O that was chosen at random, apart from its cell's others", "charges": [{"charge": "+2", "start": {"vacant_O_site_in_the_perfect_film": {"its_metals_(and_how_many_O_each_has)": "Zn at 2.04 Å (5 O), In at 2.09 Å (5 O), In at 2.22 Å (5 O), In at 2.28 Å (6 O)", "Bader_charge_e": -1.29, "electron's_potential_energy_over_the_mean_at_O_eV": 0.04}}, "search": "13 relaxations at neighbouring places, 20 NEBs and 20 saddles", "hops": [{"hop": "the vacancy moves", "saddles_on_the_way": 1, "film's_change": {"furthest_move": "O by 2.43 Å", "move_over_0.5_Å": "4 O and 1 Zn", "bonds_broken": "1 In–O, 1 Mg–O and 2 Zn–O", "bonds_made": "2 In–O and 2 Zn–O"}, "saddle": {"its_unstable_mode_moves_most": "O", "moving_O's_metals": "In at 2.05 Å (4 O), In at 2.06 Å (5 O), Mg at 2.24 Å (6 O)", "atoms_within_3.5_Å_of_the_moving_O_xyz": "O 0.00 0.00 0.00; In 0.97 -0.69 -1.67; In 0.23 1.83 0.92; Mg -1.48 -0.98 1.37; O -2.70 -0.64 -0.33; O -1.23 1.37 2.34; In -2.26 0.49 -2.01; O 2.27 1.93 0.85; Zn 2.55 -1.65 0.71; O -1.12 -2.86 0.75; O -0.54 -0.60 -3.11; O 0.63 -2.73 -1.81; O 2.86 0.09 -1.84", "imaginary_wavenumber_cm⁻¹": 84}, "end": {"metals_about_the_emptied_site": "In2MgZn"}, "end_over_the_start_eV": {"r²SCAN": -0.86, "HSE06": -0.81, "DD-PBE0": -0.82, "HISS": -0.84, "HSE06, relaxed": -0.81}, "barrier_eV": {"r²SCAN": 0.36, "HSE06": 0.35, "DD-PBE0": 0.35, "HISS": 0.33, "HSE06, relaxed": 0.35}, "barrier's_range_across_methods": {"eV": 0.02, "percent_of_their_mean": 7}, "zero-point_change_eV": 0.02, "rates": {"100 °C": {"prefactor_THz": 1.0, "log10_of_the_rate_per_second": {"r²SCAN": 7.2, "HSE06": 7.3, "DD-PBE0": 7.3, "HISS": 7.5, "HSE06, relaxed": 7.3}, "range_in_decades": 0.3}, "250 °C": {"prefactor_THz": 1.1, "log10_of_the_rate_per_second": {"r²SCAN": 8.6, "HSE06": 8.7, "DD-PBE0": 8.7, "HISS": 8.9, "HSE06, relaxed": 8.7}, "range_in_decades": 0.2}, "400 °C": {"prefactor_THz": 1.2, "log10_of_the_rate_per_second": {"r²SCAN": 9.4, "HSE06": 9.5, "DD-PBE0": 9.5, "HISS": 9.6, "HSE06, relaxed": 9.5}, "range_in_decades": 0.2}}}, {"hop": "the vacancy moves", "saddles_on_the_way": 2, "at_the_highest": "a rearrangement on the way", "film's_change": {"furthest_move": "O by 2.89 Å", "move_over_0.5_Å": "4 O and 1 Zn", "bonds_broken": "2 In–O, 2 Mg–O and 1 Zn–O", "bonds_made": "3 In–O, 1 Mg–O and 1 Zn–O"}, "saddle": {"its_unstable_mode_moves_most": "O", "moving_O's_metals": "In at 2.03 Å (5 O), Mg at 2.09 Å (6 O), In at 2.48 Å (5 O)", "atoms_within_3.5_Å_of_the_moving_O_xyz": "O 0.00 0.00 0.00; In -0.50 0.60 -1.88; Mg 0.29 -1.03 1.80; In 1.81 1.42 0.94; O 2.55 -0.50 0.55; In -0.63 -2.61 -0.63; O 0.57 1.23 2.60; O 0.55 -2.82 0.98; O -2.47 -0.32 -1.87; In 2.69 -0.79 -1.48; O 1.21 -0.58 -2.90; O -1.46 2.54 -1.53; O 0.65 3.22 0.67; In -1.45 3.02 0.54", "imaginary_wavenumber_cm⁻¹": 134}, "end": {"metals_about_the_emptied_site": "In2Mg"}, "end_over_the_start_eV": {"r²SCAN": -0.5, "HSE06": -0.46, "DD-PBE0": -0.46, "HISS": -0.43, "HSE06, relaxed": -0.5}, "barrier_eV": {"r²SCAN": 0.37, "HSE06": 0.39, "DD-PBE0": 0.39, "HISS": 0.39, "HSE06, relaxed": 0.38}, "barrier's_range_across_methods": {"eV": 0.03, "percent_of_their_mean": 7}, "zero-point_change_eV": 0.0, "other_saddles_that_slow_it": [{"over_r²SCAN's_highest_eV": {"r²SCAN": -0.09, "HSE06": -0.12, "DD-PBE0": -0.13, "HISS": -0.2}, "imaginary_wavenumber_cm⁻¹": 76, "zero-point_change_eV": 0.03, "prefactor_THz": {"100 °C": 0.93, "250 °C": 1.1, "400 °C": 1.2}}], "rates": {"100 °C": {"prefactor_THz": 3.0, "log10_of_the_rate_per_second": {"r²SCAN": 7.4, "HSE06": 7.2, "DD-PBE0": 7.2, "HISS": 7.2, "HSE06, relaxed": 7.3}, "range_in_decades": 0.3}, "250 °C": {"prefactor_THz": 3.2, "log10_of_the_rate_per_second": {"r²SCAN": 8.8, "HSE06": 8.7, "DD-PBE0": 8.7, "HISS": 8.7, "HSE06, relaxed": 8.7}, "range_in_decades": 0.1}, "400 °C": {"prefactor_THz": 3.3, "log10_of_the_rate_per_second": {"r²SCAN": 9.6, "HSE06": 9.5, "DD-PBE0": 9.5, "HISS": 9.5, "HSE06, relaxed": 9.5}, "range_in_decades": 0.1}}, "notes": ["Its rates count the other saddle given too, while the barrier and the prefactor beside them are those of r²SCAN's highest alone. A height over it is from single points at both saddles, as the search left them, with spin tested only at a narrow gap. Relaxed HSE06 takes HSE06's."]}, {"hop": "the vacancy moves", "saddles_on_the_way": 1, "film's_change": {"furthest_move": "O by 2.94 Å", "move_over_0.5_Å": "3 O and 1 Mg", "bonds_broken": "1 In–O, 2 Mg–O and 2 Zn–O", "bonds_made": "2 In–O, 2 Mg–O and 2 Zn–O"}, "saddle": {"its_unstable_mode_moves_most": "O", "moving_O's_metals": "Zn at 1.95 Å (4 O), In at 2.02 Å (4 O), In at 2.10 Å (5 O)", "atoms_within_3.5_Å_of_the_moving_O_xyz": "O 0.00 0.00 0.00; Zn 1.18 -0.85 -1.29; In -1.24 -1.16 1.11; In -0.71 1.98 0.13; O 0.65 -2.51 -0.36; O -2.15 0.82 1.29; O 2.55 0.42 -0.68; O -1.39 1.78 -1.84; O 1.07 2.88 0.72; Mg -2.47 0.17 -1.96; Zn 2.58 1.62 0.94; O -2.00 -1.82 -2.05; In 2.00 -2.49 1.22", "imaginary_wavenumber_cm⁻¹": 95}, "end": {"metals_about_the_emptied_site": "InMgZn2"}, "end_over_the_start_eV": {"r²SCAN": -1.74, "HSE06": -1.75, "DD-PBE0": -1.76, "HISS": -1.84, "HSE06, relaxed": -1.74}, "barrier_eV": {"r²SCAN": 0.44, "HSE06": 0.45, "DD-PBE0": 0.45, "HISS": 0.49, "HSE06, relaxed": 0.43}, "barrier's_range_across_methods": {"eV": 0.06, "percent_of_their_mean": 14}, "zero-point_change_eV": -0.03, "rates": {"100 °C": {"prefactor_THz": 28.0, "log10_of_the_rate_per_second": {"r²SCAN": 7.5, "HSE06": 7.4, "DD-PBE0": 7.3, "HISS": 6.8, "HSE06, relaxed": 7.6}, "range_in_decades": 0.9}, "250 °C": {"prefactor_THz": 27.0, "log10_of_the_rate_per_second": {"r²SCAN": 9.2, "HSE06": 9.1, "DD-PBE0": 9.1, "HISS": 8.7, "HSE06, relaxed": 9.3}, "range_in_decades": 0.6}, "400 °C": {"prefactor_THz": 26.0, "log10_of_the_rate_per_second": {"r²SCAN": 10.1, "HSE06": 10.1, "DD-PBE0": 10.0, "HISS": 9.7, "HSE06, relaxed": 10.2}, "range_in_decades": 0.5}}}]}, {"charge": "0", "start": {"vacant_O_site_in_the_perfect_film": {"its_metals_(and_how_many_O_each_has)": "Zn at 2.04 Å (5 O), In at 2.09 Å (5 O), In at 2.22 Å (5 O), In at 2.28 Å (6 O)", "Bader_charge_e": -1.29, "electron's_potential_energy_over_the_mean_at_O_eV": 0.04}, "trapped_electrons": {"of_the_highest_filled_level": "In with 4 O has 19% (and gains 0.66 e), Zn with 4 O has 10% (and gains 0.20 e), In with 5 O has 4% (and gains 0.12 e)", "closest_of_those_metals": "In–Zn at 2.94 Å, against 3.19 in the perfect film"}}, "search": "14 relaxations at neighbouring places, 15 NEBs and 14 saddles", "ionising": "It can give electrons to the conduction band. In r²SCAN the lowest such way found has its top 0.04 eV over the start. That is only an upper bound, and has no rate, since the band lies well over its true edge at this k-point. That way is lower than any hop that was found at this charge, so in r²SCAN it would probably ionise first.", "hops": [{"hop": "the vacancy moves", "saddles_on_the_way": 2, "film's_change": {"furthest_move": "O by 2.67 Å", "move_over_0.5_Å": "4 O and 1 Zn", "bonds_broken": "1 In–O, 1 Mg–O and 3 Zn–O", "bonds_made": "4 In–O and 1 Zn–O"}, "saddle": {"its_unstable_mode_moves_most": "O", "moving_O's_metals": "Zn at 1.96 Å (4 O), Zn at 1.97 Å (4 O), In at 2.23 Å (5 O), In at 2.32 Å (5 O)", "atoms_within_3.5_Å_of_the_moving_O_xyz": "O 0.00 0.00 0.00; Zn 0.32 1.67 0.97; Zn -1.15 -0.54 -1.50; In 2.15 -0.21 -0.56; In -0.12 -2.10 0.98; O 1.91 -1.59 1.05; O 2.28 1.26 0.95; Zn -0.11 1.60 -2.28; O -1.73 -2.22 -0.40; O -2.87 0.12 -0.83; O 1.76 -1.45 -2.19; O -1.22 2.88 0.63", "imaginary_wavenumber_cm⁻¹": 56}, "end": {"trapped_electrons": {"of_the_highest_filled_level": "Zn with 2 O has 15% (and gains 0.65 e), Zn with 3 O has 10% (and gains 0.29 e), In with 4 O has 5% (and gains 0.27 e)", "closest_of_those_metals": "Zn–Zn at 2.47 Å, against 2.93 in the perfect film"}, "metals_about_the_emptied_site": "InZn3"}, "end_over_the_start_eV": {"r²SCAN": -0.53, "HSE06": -0.44, "DD-PBE0": -0.47, "HISS": -0.5, "HSE06, relaxed": -0.43}, "barrier_eV": {"r²SCAN": 1.13, "HSE06": 1.35, "DD-PBE0": 1.41, "HISS": 1.64, "HSE06, relaxed": 1.35}, "barrier's_range_across_methods": {"eV": 0.51, "percent_of_their_mean": 37}, "zero-point_change_eV": -0.02, "rates": {"100 °C": {"prefactor_THz": 5.2, "log10_of_the_rate_per_second": {"DD-PBE0": -6.3}}, "250 °C": {"prefactor_THz": 5.0, "log10_of_the_rate_per_second": {"DD-PBE0": -0.9}}, "400 °C": {"prefactor_THz": 5.0, "log10_of_the_rate_per_second": {"DD-PBE0": 2.1}}}, "notes": ["At the saddle, in r²SCAN, HSE06, HISS and relaxed HSE06, the highest filled level lies over the conduction edge or within 0.3 eV of it, so in a larger cell the band may take its electrons."]}], "notes": ["The search went on past any minimum in which its electrons stayed on the same two metals, or in the same lone pair of a Sn, Sb or Ge, and counted that as its own site.", "At the start, in r²SCAN, the highest filled level lies over the conduction edge or within 0.3 eV of it, so in a larger cell the band may take its electrons."]}], "note_on_the_runs": "A run of rough relaxations has up to four, with the time of all and the steps of the longest.", "run_times": ["rough r²SCAN relaxations of a search, in our DFT code, 8 runs (161 atoms): 252 to 1,382 s each on 4 vCPUs (AMD EPYC, Intel Xeon).", "rough r²SCAN bands, with their saddles and descents, in our DFT code, 35 runs (161 atoms): 139 to 4,184 s each on 4 vCPUs (AMD EPYC, Intel Xeon).", "r²SCAN saddle search and single point, in our DFT code, 5 runs (161 atoms): 205 to 443 s each on 8 vCPUs (AMD EPYC, Intel Xeon).", "single points in HSE06, DD-PBE0, HISS, with the search for lower states, in our DFT code, 7 runs (161 atoms): 579 to 1,267 s each on 16 vCPUs (AMD EPYC, Intel Xeon).", "HSE06 saddle search and single point, in our DFT code, 4 runs (161 atoms): 522 to 2,002 s each on 16 vCPUs (AMD EPYC, Intel Xeon).", "r²SCAN relaxation and single point, in our DFT code, 4 runs (161 atoms): 180 to 242 s each on 8 vCPUs (AMD EPYC, Intel Xeon).", "HSE06 relaxation and single point, in our DFT code, 4 runs (161 atoms): 346 to 712 s each on 16 vCPUs (AMD EPYC, Intel Xeon).", "the whole cell's rough r²SCAN force constants, by finite differences, in our DFT code, 7 runs (161 atoms): 177 to 222 s each on one H100.", "single points in HSE06, DD-PBE0, HISS, with the search for lower states, in our DFT code (161 atoms): 2,114 s on 32 vCPUs (Intel Xeon).", "single points in r²SCAN, HSE06, DD-PBE0, HISS, with the search for lower states, in our DFT code, 2 runs (161 atoms): 54 to 96 s each on one H100."]}